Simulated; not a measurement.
{"property": "nucleation of a metal on a surface: a small cluster, flat against heaped", "metal": "Sb", "atoms": 3, "substrate": "Si(100)-(2×1), with one H on each dimer atom", "series": ["Sb clusters on Si(100)-(2×1), with one H on each dimer atom, by the number of atoms", "Clusters of 3 atoms on Si(100)-(2×1), with one H on each dimer atom, by the metal", "Clusters of 3 Sb atoms, by the substrate"], "slab": "The slab was cut from the bulk crystal, with 7 atomic layers and an H-capped back. The lowest 2 layers and their H are held. Its cell has 80 atoms. This is the flat monohydride, whereas a wafer that was last cleaned in HF is rougher and richer in H.", "method": "Plane-wave PAW DFT, with a dipole correction, a 2×2 k-mesh shifted off Γ and 0.03 eV of Gaussian smearing, from which the energies are extrapolated to none. r²SCAN+rVV10 (cutoff 510 eV) chose the structures. PBEsol (510 eV) and rev-vdW-DF2 (510 eV) relaxed those again wherever they give a value, with no wider search. All are on r²SCAN+rVV10's lattice. In the DFT code each final energy had a search for lower electronic states with collinear spins, which doesn't try every magnetic order. There is no spin–orbit, zero-point or thermal term, and no vibrations were calculated. The free atom is in each method's lowest state, which needn't be the real atom's.", "search": "The learned potentials PET-MAD-S v1.6.0 and PET-OMat-S v1.0.0 (with D3) and a third one relaxed 370 random, grown and altered starts, and any that split or came within 4.3 Å of its periodic image was dropped. r²SCAN+rVV10 at 450 eV on a 1×1 k-mesh shifted off Γ began to relax 19 of their low structures, and went on with 9, of which 5 had the full settings. A potential also chose some of the relaxations' steps, but every structure here ends on DFT's own forces (at most 0.06 eV/Å, or 0.08 in the other relaxed methods).", "definitions": "A cluster is heaped if an atom sits on top of others, or stands over 1.2 Å above one and clearly further from the slab, so an upright one counts. Any other is called flat, and can be tilted, puckered or even three-dimensional. Either may be a saddle. One under which a bond of the slab has parted counts apart, as reacted. Reactions, alloying and defects weren't searched for. But for their difference, the energies are of the lower of flat and heaped, and a positive binding is a gain.", "known_errors": "This method missed our own marks against measurements. In r²SCAN+rVV10, dimers' binding on metals had a median error of 47% (0.09 eV; always guessing the measured median gives 34%), too strong in 6 of 14, with the right sign in 10 of 11 changes over 0.1 eV. Lone atoms' binding, nearly all on metals, had a median error of 26% (0.53 eV; always guessing the measured median gives 15%), too strong in 21 of 26, with the right sign in 48 of 62 changes over 0.1 eV. Whether the flat cluster of six is the lower gave the observed wetting in 50 of 59 pairs, and wrongly said 'wets' in 9 and 'does not wet' in 0, while guessing that metals alone are wetted gets 50. No nitride, silica or passivated face was among these. A search of twice the effort from another seed, on 25 random pairs of this sort, ended over 0.1 eV lower for 8 of 129 structures and as much higher for 1 (by at most 1.2 eV, or 11% of that one's binding against free atoms). It found 6 forms that the first hadn't, and missed 3. With a denser mesh (and a metal one layer thicker) or a wider sheet, the binding per atom of 12 clusters of four against free atoms moved by at most 0.09 eV (2%). Heaped less flat moved by at most 0.11 eV (10% of its mean size), but for one case whose new search missed the lowest heap, by 2.0 eV.", "doubts": ["Some of these results are doubtful; see the notes after them."], "note": "Its flat form's atoms differ in height by 1.7 Å, so that form isn't a level layer.", "energies_eV": {"heaped less flat, for the whole cluster (positive if flat is lower)": {"r²SCAN+rVV10": -0.06, "PBEsol": -0.11, "rev-vdW-DF2": -0.05}, "binding per atom, against lone adatoms": {"r²SCAN+rVV10": 1.65, "PBEsol": 1.31, "rev-vdW-DF2": 1.55}, "binding of the last atom, against a lone adatom": {"r²SCAN+rVV10": 2.3, "PBEsol": 1.91, "rev-vdW-DF2": 2.04}, "binding per atom, against free atoms": {"r²SCAN+rVV10": 1.87, "PBEsol": 2.17, "rev-vdW-DF2": 2.04}}, "agreement_on_the_sign": {"heaped less flat, for the whole cluster (positive if flat is lower)": "too close to tell, as a value is within 0.05 eV of zero", "binding per atom, against lone adatoms": "all 3 methods agree"}, "reacted_over_the_lowest_intact_in_r²SCAN+rVV10_eV": -0.88, "structures_in_r²SCAN+rVV10": {"surface_cell_ang": [[10.87, 0.0], [0.0, 10.87]], "flat": {"shape": "planar", "raised_atoms": 0, "distances_between_neighbours_ang": [2.7, 2.71, 2.86], "each_atom's_nearest_in_the_slab_ang": ["H 2.92", "H 3.11, H 3.14, H 3.21, H 3.23", "H 3.47"], "heights_over_the_clean_slab's_highest_atom_but_H_ang": [4.2, 2.63, 4.35], "largest_move_of_a_slab_atom_but_H_ang": 0.03, "bader_charge_e": 0.06, "atoms'_Hirshfeld_moments_muB": [0.6, 0.6, -0.3], "moment_of_the_cell_muB": 1.0, "highest_filled_and_lowest_empty_level_on_the_mesh_from_the_vacuum_eV": [-4.73, -3.78], "binding_within_the_cluster_lifted_off_and_frozen_eV": 5.19, "binding_of_that_frozen_cluster_to_the_slab_eV": 0.37, "distance_to_its_periodic_image_ang": 8.5, "atoms_from_its_middle_ang": ["Sb -1.05 1.14 0.47", "Sb -0.35 -1.15 -1.10", "Sb 1.40 0.01 0.62"], "nearest_slab_atoms_ang": ["H -0.44 1.71 -2.32", "H -3.24 -1.12 -2.32", "H 2.60 -1.37 -2.32", "H -0.19 -4.13 -2.32"]}, "heaped": {"shape": "planar", "raised_atoms": 1, "distances_between_neighbours_ang": [2.7, 2.71, 2.86], "each_atom's_nearest_in_the_slab_ang": ["H 3.97", "H 2.89, H 2.89", "H 2.90, H 2.90"], "heights_over_the_clean_slab's_highest_atom_but_H_ang": [4.64, 2.33, 2.35], "largest_move_of_a_slab_atom_but_H_ang": 0.09, "bader_charge_e": 0.08, "atoms'_Hirshfeld_moments_muB": [-0.3, 0.5, 0.5], "moment_of_the_cell_muB": 1.0, "highest_filled_and_lowest_empty_level_on_the_mesh_from_the_vacuum_eV": [-4.76, -3.6], "binding_within_the_cluster_lifted_off_and_frozen_eV": 5.19, "binding_of_that_frozen_cluster_to_the_slab_eV": 0.44, "distance_to_its_periodic_image_ang": 9.1, "atoms_from_its_middle_ang": ["Sb -0.01 -0.01 1.53", "Sb -1.01 -1.01 -0.78", "Sb 1.01 1.02 -0.75"], "nearest_slab_atoms_ang": ["H 1.67 -1.65 -1.67", "H -1.66 1.67 -1.67", "H -1.24 -4.23 -1.71", "H -4.24 -1.24 -1.71", "H 4.24 1.25 -1.71", "H 1.25 4.25 -1.71"]}, "reacted": {"shape": "planar", "distances_between_neighbours_ang": [2.81, 2.83], "each_atom's_nearest_in_the_slab_ang": ["H 1.72, Si 2.60", "H 3.05, H 3.05, H 3.33, H 3.41", "H 1.72, Si 2.61"], "heights_over_the_clean_slab's_highest_atom_but_H_ang": [2.54, 2.19, 2.43], "slab_bonds_parted": {"H–Si": 2}, "largest_move_of_a_slab_atom_but_H_ang": 0.05, "bader_charge_e": 0.62, "atoms'_Hirshfeld_moments_muB": [0.0, 0.7, 0.0], "moment_of_the_cell_muB": 1.0, "highest_filled_and_lowest_empty_level_on_the_mesh_from_the_vacuum_eV": [-5.16, -4.02], "distance_to_its_periodic_image_ang": 8.1, "atoms_from_its_middle_ang": ["Sb 1.99 0.86 0.15", "Sb -0.82 0.96 -0.19", "Sb -1.17 -1.82 0.04"], "nearest_slab_atoms_ang": ["H 2.00 -0.84 0.45", "H -2.79 -1.71 -0.51", "Si 2.41 0.40 -2.38", "Si -0.33 -2.30 -2.38", "H -0.95 3.91 -0.98", "H -3.77 1.04 -0.97"]}}, "lone_adatom": {"binding_against_the_free_atom_eV": {"r²SCAN+rVV10": 0.22, "PBEsol": 0.86, "rev-vdW-DF2": 0.49}, "in_r²SCAN+rVV10": {"each_atom's_nearest_in_the_slab_ang": ["H 2.71, H 2.71, Si 2.81, Si 2.81, Si 2.95, Si 2.96"], "heights_over_the_clean_slab's_highest_atom_but_H_ang": [0.56], "largest_move_of_a_slab_atom_but_H_ang": 0.13, "bader_charge_e": 0.01, "atoms'_Hirshfeld_moments_muB": [0.5], "moment_of_the_cell_muB": 1.0, "highest_filled_and_lowest_empty_level_on_the_mesh_from_the_vacuum_eV": [-4.53, -3.92]}}, "free_atom's_unpaired_electrons": {"r²SCAN+rVV10": 3.0, "PBEsol": 3.0, "rev-vdW-DF2": 3.0, "HSE06+D3(BJ)": 3.0}, "clean_slab_in_r²SCAN+rVV10": {"band_edges_from_the_vacuum_on_a_2x2_mesh_through_Gamma_eV": [-5.19, -3.77]}, "other_runs": "Those of the lone adatom, the clean slab and the other references are in this pair's record of two atoms, and each smaller cluster's in its own.", "notes_on_the_results": {"doubts": ["With 1, 2 and 3 Sb a reacted structure lies lower in r²SCAN+rVV10, so the intact ones that the energies use are only metastable."]}, "run_times": ["relaxations with a learned potential, and not DFT, 4 runs (83 atoms): 1 to 9 s each on one shared H100.", "search for a cluster's structures on the learned potential PET-MAD-S v1.6.0 (83 atoms): 476 s on 8 vCPUs (AMD EPYC).", "search for a cluster's structures on the learned potential PET-OMat-S v1.0.0 (83 atoms): 483 s on 8 vCPUs (AMD EPYC).", "r²SCAN+rVV10 points of a first look at a cluster, in the DFT code, 9 runs (83 atoms): 64 to 184 s each on 8 vCPUs (AMD EPYC, AMD EPYC 9755, Intel Xeon).", "r²SCAN+rVV10 points of a first look at a cluster (first steps chosen on PET-MAD-S v1.6.0, corrected to them), in the DFT code, 4 runs (83 atoms): 99 to 173 s each on 8 vCPUs (AMD EPYC 9755, Intel Xeon).", "r²SCAN+rVV10 points of a first look at a cluster (first steps chosen on PET-OMat-S v1.0.0, corrected to them), in the DFT code, 6 runs (83 atoms): 74 to 121 s each on 8 vCPUs (AMD EPYC, AMD EPYC 9755, Intel Xeon).", "r²SCAN+rVV10 points that relax a cluster, in the DFT code, 4 runs (83 atoms): 63 to 109 s each on 8 vCPUs (Intel Xeon).", "r²SCAN+rVV10 points that relax a cluster (first steps chosen on PET-OMat-S v1.0.0, corrected to them), in the DFT code, 2 runs (83 atoms): 113 to 118 s each on 8 vCPUs (Intel Xeon).", "r²SCAN+rVV10 points that relax a cluster (first steps chosen on PET-MAD-S v1.6.0, corrected to them), in the DFT code (83 atoms): 144 s on 8 vCPUs (Intel Xeon).", "r²SCAN+rVV10 points that relax a cluster, with the search for lower states, in the DFT code, 3 runs (83 atoms): 243 to 439 s each on 16 vCPUs (AMD EPYC, Intel Xeon).", "r²SCAN+rVV10 points that relax a cluster, with the search for lower states (first steps chosen on PET-OMat-S v1.0.0, corrected to them), in the DFT code, 2 runs (83 atoms): 136 to 289 s each on 16 vCPUs (AMD EPYC, Intel Xeon).", "PBEsol points that relax a cluster, with the search for lower states, in the DFT code, 2 runs (83 atoms): 96 to 145 s each on 16 vCPUs (AMD EPYC, Intel Xeon).", "rev-vdW-DF2 points that relax a cluster, with the search for lower states, in the DFT code, 2 runs (83 atoms): 101 to 137 s each on 16 vCPUs (AMD EPYC).", "r²SCAN+rVV10 single points of a cluster lifted off its slab, with the search for lower states, in the DFT code, 2 runs (3 atoms): 86 to 111 s each on 8 vCPUs (AMD EPYC 9755, Intel Xeon)."]}